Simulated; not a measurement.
{"material": "Fm-3m ThN(111) on R-3m YOF(0001)", "family": "metals on semiconductors and insulators", "design": {"substrate": "YOF", "film": "ThN", "fit": 1}, "method": "One abrupt interface between two stoichiometric slabs in vacuum, at 0 K, with the film strained to the substrate. Indices are on the axes of each space group's standard setting. Each crystal was relaxed beforehand in r²SCAN+rVV10 in VASP. The learned potential PET-MAD ranked its faces and endings, and with D3 chose the arrangement, and but for magnetic metals and some other magnets set the film's thinning and inner displacements and each slab's far face, which DFT holds as they are. r²SCAN+rVV10 in our DFT code (PAW, 480 eV, dipole correction) relaxed up to 6 Å on each side of the interface, and the same atoms of each slab alone, for up to three pairs of endings. The values are those of the pair with the highest work of separation less the cost of its two cuts, which is the potential's less what the bare slabs gain in DFT. Band edges are those of the unstrained bulk crystals in HSE06, plus any spin–orbit shift from r²SCAN in VASP, lined up by the atoms' potentials in each slab's middle, and followed to the interface along any field there.", "check_against_measurements": {"summary": "The barriers were compared with published measurements on 249 pairs, whatever face was measured and with a pair's two barriers related by its measured gap, and were 0.45 eV off for electrons and 0.53 for holes (root mean square), with the largest misses on wide gaps. Their differences between two substrates under one metal beat predicting none, though for electrons only narrowly without the gaps of over 5 eV, but those between two metals on one substrate didn't: they were 0.44 eV off against 0.38, though 70% of those measured at 0.2 eV or more had the right sign. The works were compared with those of 62 pairs, mostly from liquid drops on ceramics or glass and then raised by 28% (the median by which the solid metals' calculated surface energies exceed their liquids' measured surface tensions), and were 0.76 J/m² too high on average, most of all on nitrides, SiC and diamond, and their differences were worse than predicting none (1.04 against 0.54 J/m²). The dipole is unchecked. Where two metals' barriers were calculated to differ by 0.65 eV or more, the measured difference was typically a third of that, so a ranking of metals is the calculation's, and may not hold in real contacts. The 25 electron barriers that were calculated at 0.6 eV or less, with 1.5 eV or more for holes, were 0.5 eV too low on average. About a fifth of the library was added after this comparison: most of its magnets, ordered alloys and semimetals, every crystal of over 24 atoms, and those with Pr, Nd or a noble gas. Eleven electron barriers with those metals, seven of them Cr's, were then 0.77 eV off, or 0.43 without Cr on BN, which was 2.2 eV too low. Three more were stopped unfinished.", "properties": {"electron barrier": {"bar": "missed, with an error in a change of substrate of 0.63 eV, against a bar of 0.40 and 1.31 for predicting no change", "least_change_taken_as_resolved": "0.65 eV"}, "hole barrier": {"bar": "missed, with an error in a change of substrate of 0.80 eV, against a bar of 0.40 and 1.71 for predicting no change", "least_change_taken_as_resolved": "0.8 eV"}}, "failed": {"a barrier's change between two metals on one substrate": "an error of 0.44 eV, against a bar of 0.40 and 0.38 for predicting no change", "work of separation": "an error in a change of 1.04 J/m², against a bar of 0.45 and 0.54 for predicting no change"}}, "known_limit": "Against measurements of liquid metals on crystals with a gap, this method's works of separation did worse than predicting no change. They are those of ideal, clean faces, and can be many times the measured ones, above all on diamond, SiC and nitrides. Our DFT code often warns that a k-mesh, which is shifted off Γ, lacks the crystal's symmetry. For 107 bulk crystals with that warning, the HSE06 gaps were within 0.1 eV of VASP's. Its effect on the slabs is untested.", "warnings": ["Nothing tests how far the two crystals would react in time, or whether this interface could be grown. Other faces, endings or oxygen contents can give very different values."], "substrate": {"formula": "YOF", "space_group": "R-3m", "lattice_lengths_A": [3.786, 3.786, 18.832], "face": "(0001)", "cells_in_the_ending": 1, "outer_planes_before_relaxing": "F, Y at 1.0 Å, O at 1.6 Å", "on_the_relaxed_bare_face": "each element's outermost atom lies at a depth of 0.0 Å for F, 1.1 Å for Y and 1.6 Å for O", "hse06_gap_eV": 6.66, "r2scan_rvv10_gap_without_spin_orbit_coupling_eV": 5.47, "spin_orbit_coupling_included": true, "bare_ionisation_energy_eV": 7.53, "bare_electron_affinity_eV": 0.87}, "film": {"formula": "ThN", "space_group": "Fm-3m", "lattice_lengths_A": [5.16, 5.16, 5.16], "face": "(111)", "cells_in_the_ending": 1, "outer_planes_before_relaxing": "N, Th at 1.5 Å, N at 3.0 Å", "on_the_relaxed_bare_face": "each element's outermost atom lies at a depth of 0.0 Å for N and 0.6 Å for Th", "note": "The lattice lengths are the unstrained crystal's, and the bare levels the strained film's.", "bare_work_function_eV": 3.7}, "fit": "1 cell of ThN(111) on 1 of YOF(0001), with [1-10] along [1-210], in 12.4 Å² and 26 atoms; the film is strained by +3.8% and +3.8% in the plane and −3.6% along its normal", "values": {"electron_barrier_eV": 3.22, "hole_barrier_eV": 3.44, "work_of_separation_J_per_m2": 1.45, "shortest_distance_across_A": 2.43, "interface_dipole_eV": -0.39}, "standard_errors": {"work_of_separation_J_per_m2": 0.21, "electron_barrier_eV": 0.83, "hole_barrier_eV": 0.83, "interface_dipole_eV": 0.85, "shortest_distance_across_A": 0.02}, "definitions": {"electron_barrier_eV": "The substrate's conduction edge less the Fermi level.", "hole_barrier_eV": "The Fermi level less the substrate's valence edge.", "work_of_separation_J_per_m2": "The energy to part the interface into two relaxed slabs, with the film still strained.", "shortest_distance_across_A": "The shortest distance between an atom of the substrate and one of the film.", "interface_dipole_eV": "How far joining raises the film's levels against the substrate's, from where a common vacuum level puts them.", "standard_errors": "Rough allowances for tied endings, a field in a slab, charge in r²SCAN's bands or a semimetal's gap on the k-mesh. They aren't statistical, and leave out the method's own error."}, "search": ["the learned potential PET-MAD, with D3's dispersion, relaxed 32 placings of 2 pairs of endings, and has a work of separation of 1.39 J/m² for this one", "YOF ends, before relaxing and in one cell of its face, in F, Y at 1.0 Å, O at 1.6 Å", "ThN ends, before relaxing and in one cell of its face, in N, Th at 1.5 Å, N at 3.0 Å"], "other_endings": ["in the same DFT with ThN ending in Th, N at 1.5 Å, Th at 3.0 Å, which ranks 0.48 J/m² behind: electron barrier 1.56 eV, hole barrier 5.10 eV, dipole +1.30 eV and work of separation 1.04 J/m², with a bare work function of 3.73 eV for ThN and Th–F nearest across (its joined cell's furthest atom, of Th, moved 0.07 Å; less sure, for a slab that may have changed form)", "another pair of endings ties with the first, in this ranking or in the potential's alone, so its values could have come first"], "bonding": "shortest distance across 2.43 Å (Th–F, the film's atom first); contacts within 1.17 times their covalent radii and 0.7 Å of both atoms' shortest: Th–F 8.1 per nm² at 2.43 Å, N–Y 8.1 per nm² at 2.74 Å", "structure": {"cell_A": [[3.786, 0.0, 0.0], [-1.893, 3.279, 0.0], [0.0, 0.0, 43.2]], "symbols": "F Y O O Y F F Y O O Y F F Y O O Y F Th N Th N Th N Th N", "substrate_atoms": 18, "positions_from_the_learned_potential_A": [[1.9, 1.1, 7.32], [0.0, 2.19, 8.38], [0.0, 0.0, 8.95], [0.0, 2.19, 10.64], [3.79, 0.0, 11.2], [1.89, 1.09, 12.26], [1.89, 3.28, 13.61], [1.89, 1.09, 14.66], [0.0, 2.19, 15.22], [1.89, 1.09, 16.93], [0.0, 2.19, 17.49], [0.0, 0.0, 18.53], [-0.0, 2.19, 19.94], [3.78, 0.0, 20.94], [1.89, 1.1, 21.52], [3.78, 0.0, 23.24], [1.89, 1.09, 23.76], [-0.0, 2.19, 24.83], [0.0, 2.2, 35.88], [1.89, 1.1, 34.64], [-0.01, 0.01, 33.17], [-0.0, 2.2, 31.72], [1.88, 1.1, 30.29], [-0.0, 0.01, 29.16], [-0.01, 2.19, 27.26], [1.88, 1.1, 26.66]], "relaxed_positions_A": [[1.9, 1.1, 7.32], [0.0, 2.19, 8.38], [0.0, 0.0, 8.95], [0.0, 2.19, 10.64], [3.79, 0.0, 11.2], [1.89, 1.09, 12.26], [1.89, 3.28, 13.61], [1.89, 1.09, 14.66], [0.0, 2.19, 15.22], [1.89, 1.09, 16.93], [0.0, 2.19, 17.49], [0.0, 0.0, 18.53], [0.0, 2.19, 19.9], [3.79, 0.0, 20.94], [1.89, 1.09, 21.5], [3.79, 0.0, 23.21], [1.89, 1.09, 23.77], [0.0, 2.19, 24.72], [0.01, 2.19, 35.81], [1.89, 1.09, 34.57], [-0.0, 0.0, 33.1], [0.0, 2.19, 31.64], [1.89, 1.09, 30.24], [0.0, 0.0, 29.01], [-0.0, 2.19, 27.15], [1.89, 1.09, 26.5]], "largest_force_eV_per_A": 0.018}, "run_times": ["structure search with the learned potential PET-MAD and D3 (26 atoms): 103 s on 16 vCPUs (AMD EPYC).", "r²SCAN+rVV10 potentials and edges of a bulk crystal in our DFT code (6 atoms): 11 s on 16 vCPUs (AMD EPYC).", "HSE06 band edges of a bulk crystal in our DFT code (6 atoms): 9 s on 16 vCPUs (AMD EPYC).", "r²SCAN+rVV10 relaxation of a slab in our DFT code, 3 runs (18 to 26 atoms): 18 to 160 s each on 16 vCPUs (AMD EPYC, Intel Xeon).", "r²SCAN+rVV10 single point of a slab in our DFT code, 3 runs (18 to 26 atoms): 13 to 53 s each on 16 vCPUs (AMD EPYC, Intel Xeon).", "r²SCAN+rVV10 relaxation of a slab in our DFT code, 2 runs (8 atoms): 47 to 48 s each on 16 vCPUs (Intel Xeon).", "r²SCAN+rVV10 single point of a slab in our DFT code, 2 runs (8 atoms): 31 to 38 s each on 16 vCPUs (Intel Xeon)."]}